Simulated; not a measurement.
{"material": "Im-3m Ra(111) on Pmn2₁ Ag₃PS₄(010)", "family": "metals on semiconductors and insulators", "design": {"substrate": "Ag3PS4", "film": "Ra", "fit": 1}, "method": "One abrupt interface between two stoichiometric slabs in vacuum, at 0 K, with the film strained to the substrate. Indices are on the axes of each space group's standard setting. Each crystal was relaxed beforehand in r²SCAN+rVV10 in VASP. The learned potential PET-MAD ranked its faces and endings, and with D3 chose the arrangement, and but for magnetic metals and some other magnets set the film's thinning and inner displacements and each slab's far face, which DFT holds as they are. r²SCAN+rVV10 in our DFT code (PAW, 480 eV, dipole correction) relaxed up to 6 Å on each side of the interface, and the same atoms of each slab alone, for up to three pairs of endings. The values are those of the pair with the highest work of separation less the cost of its two cuts, which is the potential's less what the bare slabs gain in DFT. Band edges are those of the unstrained bulk crystals in HSE06, plus any spin–orbit shift from r²SCAN in VASP, lined up by the atoms' potentials in each slab's middle, and followed to the interface along any field there.", "check_against_measurements": {"summary": "The barriers were compared with published measurements on 249 pairs, whatever face was measured and with a pair's two barriers related by its measured gap, and were 0.45 eV off for electrons and 0.53 for holes (root mean square), with the largest misses on wide gaps. Their differences between two substrates under one metal beat predicting none, though for electrons only narrowly without the gaps of over 5 eV, but those between two metals on one substrate didn't: they were 0.44 eV off against 0.38, though 70% of those measured at 0.2 eV or more had the right sign. The works were compared with those of 62 pairs, mostly from liquid drops on ceramics or glass and then raised by 28% (the median by which the solid metals' calculated surface energies exceed their liquids' measured surface tensions), and were 0.76 J/m² too high on average, most of all on nitrides, SiC and diamond, and their differences were worse than predicting none (1.04 against 0.54 J/m²). The dipole is unchecked. Where two metals' barriers were calculated to differ by 0.65 eV or more, the measured difference was typically a third of that, so a ranking of metals is the calculation's, and may not hold in real contacts. The 25 electron barriers that were calculated at 0.6 eV or less, with 1.5 eV or more for holes, were 0.5 eV too low on average. About a fifth of the library was added after this comparison: most of its magnets, ordered alloys and semimetals, every crystal of over 24 atoms, and those with Pr, Nd or a noble gas. Eleven electron barriers with those metals, seven of them Cr's, were then 0.77 eV off, or 0.43 without Cr on BN, which was 2.2 eV too low. Three more were stopped unfinished.", "properties": {"electron barrier": {"bar": "missed, with an error in a change of substrate of 0.63 eV, against a bar of 0.40 and 1.31 for predicting no change", "least_change_taken_as_resolved": "0.65 eV"}, "hole barrier": {"bar": "missed, with an error in a change of substrate of 0.80 eV, against a bar of 0.40 and 1.71 for predicting no change", "least_change_taken_as_resolved": "0.8 eV"}}, "failed": {"a barrier's change between two metals on one substrate": "an error of 0.44 eV, against a bar of 0.40 and 0.38 for predicting no change", "work of separation": "an error in a change of 1.04 J/m², against a bar of 0.45 and 0.54 for predicting no change"}}, "known_limit": "Against measurements of liquid metals on crystals with a gap, this method's works of separation did worse than predicting no change. They are those of ideal, clean faces, and can be many times the measured ones, above all on diamond, SiC and nitrides.", "warnings": ["Nothing tests how far the two crystals would react in time, or whether this interface could be grown. Other faces, endings or oxygen contents can give very different values."], "caution": "Some of these results are doubtful; see the notes after them.", "substrate": {"formula": "Ag3PS4", "space_group": "Pmn2_1", "lattice_lengths_A": [7.557, 6.855, 6.489], "face": "(010)", "cells_in_the_ending": 1, "outer_planes_before_relaxing": "S₂, Ag₂ at 0.3 Å, PS at 1.0 Å, Ag at 1.4 Å", "on_the_relaxed_bare_face": "each element's outermost atom lies at a depth of 0.0 Å for S, 1.0 Å for Ag and 1.0 Å for P", "hse06_gap_eV": 2.3, "r2scan_rvv10_gap_without_spin_orbit_coupling_eV": 1.55, "spin_orbit_coupling_included": true, "bare_ionisation_energy_eV": 6.17, "bare_electron_affinity_eV": 3.88}, "film": {"formula": "Ra", "space_group": "Im-3m", "lattice_lengths_A": [5.197, 5.197, 5.197], "face": "(111)", "cells_in_the_ending": 1, "outer_planes_before_relaxing": "Ra, Ra at 1.5 Å", "note": "The lattice lengths are the unstrained crystal's, and the bare levels the strained film's.", "bare_work_function_eV": 2.29}, "fit": "2 cells of Ra(111) on 2 of Ag₃PS₄(010), with [10-1] along [100], in 98.1 Å² and 144 atoms; the film is strained by +2.8% and +1.9% in the plane and +0.2% along its normal", "values": {"electron_barrier_eV": 0.44, "hole_barrier_eV": 1.85, "work_of_separation_J_per_m2": 1.98, "shortest_distance_across_A": 3.03, "interface_dipole_eV": -2.03}, "standard_errors": {}, "definitions": {"electron_barrier_eV": "The substrate's conduction edge less the Fermi level.", "hole_barrier_eV": "The Fermi level less the substrate's valence edge.", "work_of_separation_J_per_m2": "The energy to part the interface into two relaxed slabs, with the film still strained.", "shortest_distance_across_A": "The shortest distance between an atom of the substrate and one of the film.", "interface_dipole_eV": "How far joining raises the film's levels against the substrate's, from where a common vacuum level puts them."}, "search": ["the learned potential PET-MAD, with D3's dispersion, relaxed 32 placings, and has a work of separation of 1.87 J/m² for this one", "Ag₃PS₄ ends, before relaxing and in one cell of its face, in S₂, Ag₂ at 0.3 Å, PS at 1.0 Å, Ag at 1.4 Å"], "other_endings": [], "bonding": "shortest distance across 3.03 Å (Ra–S, the film's atom first); contacts within 1.17 times their covalent radii and 0.7 Å of both atoms' shortest: Ra–S 18.4 per nm² at 3.03–3.65 Å, Ra–P 2.0 per nm² at 3.16–3.38 Å, Ra–Ag 10.2 per nm² at 3.21–3.73 Å", "structure": {"cell_A": [[0.0, 7.557, 0.0], [-12.977, 0.0, 0.0], [0.0, 0.0, 50.4]], "symbols": "S S Ag Ag P S Ag S S Ag S P Ag Ag S S S S Ag Ag P S Ag S S Ag S P Ag Ag S S S S Ag Ag P S Ag S S Ag S P Ag Ag S S S S Ag Ag P S Ag S S Ag S P Ag Ag S S S S Ag Ag P S Ag S S Ag S P Ag Ag S S S S Ag Ag P S Ag S S Ag S P Ag Ag S S S S Ag Ag P S Ag S S Ag S P Ag Ag S S S S Ag Ag P S Ag S S Ag S P Ag Ag S S Ra Ra Ra Ra Ra Ra Ra Ra Ra Ra Ra Ra Ra Ra Ra Ra", "substrate_atoms": 128, "positions_from_the_learned_potential_A": [[-0.43, 2.12, 6.82], [-0.43, 5.45, 6.83], [-2.63, 1.74, 7.8], [-2.64, 5.8, 7.81], [-6.31, 3.78, 7.86], [-4.26, 3.77, 7.86], [-0.17, 0.01, 8.28], [-4.0, 7.56, 8.87], [-0.71, 3.78, 9.76], [-3.37, 3.78, 10.26], [-1.02, 7.55, 10.7], [-3.07, 7.56, 10.72], [-6.16, 2.18, 11.37], [-6.16, 5.37, 11.37], [-3.71, 1.68, 11.73], [-3.71, 5.88, 11.73], [-0.47, 2.1, 13.86], [-0.47, 5.45, 13.86], [-2.91, 1.69, 14.17], [-2.91, 5.87, 14.17], [-6.32, 3.78, 14.88], [-4.28, 3.78, 14.9], [-0.02, 0.0, 15.22], [-3.94, 0.0, 15.7], [-0.7, 3.78, 16.74], [-3.27, 3.78, 17.22], [-1.04, 0.0, 17.54], [-3.08, 0.0, 17.56], [-6.15, 2.09, 18.26], [-6.15, 5.47, 18.26], [-3.71, 1.68, 18.58], [-3.71, 5.88, 18.58], [-0.47, 2.1, 20.71], [-0.47, 5.45, 20.71], [-2.91, 1.69, 21.03], [-2.91, 5.87, 21.03], [-6.32, 3.78, 21.74], [-4.28, 3.78, 21.75], [-0.02, 0.0, 22.07], [-3.94, 0.0, 22.55], [-0.7, 3.78, 23.6], [-3.27, 3.78, 24.08], [-1.04, 0.0, 24.4], [-3.08, 0.0, 24.41], [-6.15, 2.09, 25.12], [-6.15, 5.47, 25.12], [-3.71, 1.68, 25.44], [-3.71, 5.88, 25.44], [-0.47, 2.1, 27.57], [-0.47, 5.45, 27.57], [-2.93, 2.24, 27.72], [-2.94, 5.39, 27.79], [-6.56, 3.77, 28.66], [-4.46, 3.76, 29.02], [-12.79, 7.55, 28.73], [-3.58, 0.08, 29.04], [-0.58, 3.76, 30.56], [-3.06, 3.12, 31.11], [-0.89, 7.36, 31.07], [-2.82, 0.62, 30.9], [-6.0, 1.99, 31.9], [-4.41, 5.52, 30.69], [-4.39, 3.11, 33.47], [-3.97, 7.14, 32.46], [-6.92, 2.12, 6.82], [-6.92, 5.45, 6.83], [-9.12, 1.74, 7.8], [-9.13, 5.8, 7.81], [-12.8, 3.78, 7.86], [-10.75, 3.77, 7.86], [-6.66, 0.01, 8.28], [-10.49, 7.56, 8.87], [-7.2, 3.78, 9.76], [-9.86, 3.78, 10.26], [-7.51, 7.55, 10.7], [-9.56, 7.56, 10.72], [-12.65, 2.18, 11.37], [-12.65, 5.37, 11.37], [-10.2, 1.68, 11.73], [-10.2, 5.88, 11.73], [-6.96, 2.1, 13.86], [-6.96, 5.45, 13.86], [-9.4, 1.69, 14.17], [-9.4, 5.87, 14.17], [-12.81, 3.78, 14.88], [-10.77, 3.78, 14.9], [-6.51, 0.0, 15.22], [-10.43, 0.0, 15.7], [-7.19, 3.78, 16.74], [-9.75, 3.78, 17.22], [-7.53, 0.0, 17.54], [-9.57, 0.0, 17.56], [-12.64, 2.09, 18.26], [-12.64, 5.47, 18.26], [-10.2, 1.68, 18.58], [-10.2, 5.88, 18.58], [-6.96, 2.1, 20.71], [-6.96, 5.45, 20.71], [-9.4, 1.69, 21.03], [-9.4, 5.87, 21.03], [-12.81, 3.78, 21.74], [-10.77, 3.78, 21.75], [-6.51, 0.0, 22.07], [-10.43, 0.0, 22.55], [-7.19, 3.78, 23.6], [-9.75, 3.78, 24.08], [-7.53, 0.0, 24.4], [-9.57, 0.0, 24.41], [-12.64, 2.09, 25.12], [-12.64, 5.47, 25.12], [-10.2, 1.68, 25.44], [-10.2, 5.88, 25.44], [-6.96, 2.1, 27.57], [-6.96, 5.45, 27.57], [-9.45, 1.62, 27.82], [-9.44, 5.9, 27.84], [-12.79, 3.79, 28.61], [-10.74, 3.8, 28.84], [-6.14, 0.0, 28.82], [-10.27, 0.01, 29.54], [-7.52, 3.68, 30.47], [-10.33, 4.08, 31.37], [-7.21, 7.5, 31.16], [-9.29, 0.36, 31.37], [-11.88, 1.71, 30.95], [-0.47, 5.39, 32.83], [-11.3, 2.77, 33.5], [-9.95, 6.26, 32.63], [-8.97, 1.5, 43.58], [-0.34, 1.48, 42.09], [-11.26, 5.22, 40.78], [-9.2, 1.37, 39.05], [-0.49, 1.34, 37.7], [-11.36, 5.09, 35.55], [-9.01, 1.18, 34.46], [-1.21, 1.74, 33.53], [-2.48, 5.27, 43.58], [-6.83, 5.26, 42.09], [-4.77, 1.44, 40.78], [-2.71, 5.15, 39.05], [-7.14, 5.22, 37.66], [-4.97, 1.55, 36.14], [-2.92, 5.43, 34.89], [-6.9, 5.17, 33.18]], "relaxed_positions_A": [[-0.43, 2.12, 6.82], [-0.43, 5.45, 6.83], [-2.63, 1.74, 7.8], [-2.64, 5.8, 7.81], [-6.31, 3.78, 7.86], [-4.26, 3.77, 7.86], [-0.17, 0.01, 8.28], [-4.0, 7.56, 8.87], [-0.71, 3.78, 9.76], [-3.37, 3.78, 10.26], [-1.02, 7.55, 10.7], [-3.07, 7.56, 10.72], [-6.16, 2.18, 11.37], [-6.16, 5.37, 11.37], [-3.71, 1.68, 11.73], [-3.71, 5.88, 11.73], [-0.47, 2.1, 13.86], [-0.47, 5.45, 13.86], [-2.91, 1.69, 14.17], [-2.91, 5.87, 14.17], [-6.32, 3.78, 14.88], [-4.28, 3.78, 14.9], [-0.02, 0.0, 15.22], [-3.94, 0.0, 15.7], [-0.7, 3.78, 16.74], [-3.27, 3.78, 17.22], [-1.04, 0.0, 17.54], [-3.08, 0.0, 17.56], [-6.15, 2.09, 18.26], [-6.15, 5.47, 18.26], [-3.71, 1.68, 18.58], [-3.71, 5.88, 18.58], [-0.47, 2.1, 20.71], [-0.47, 5.45, 20.71], [-2.91, 1.69, 21.03], [-2.91, 5.87, 21.03], [-6.32, 3.78, 21.74], [-4.28, 3.78, 21.75], [-0.02, 0.0, 22.07], [-3.94, 0.0, 22.55], [-0.7, 3.78, 23.6], [-3.27, 3.78, 24.08], [-1.04, 0.0, 24.4], [-3.08, 0.0, 24.41], [-6.15, 2.09, 25.12], [-6.15, 5.47, 25.12], [-3.71, 1.68, 25.44], [-3.71, 5.88, 25.44], [-0.47, 2.1, 27.57], [-0.47, 5.45, 27.57], [-3.05, 1.85, 27.98], [-3.01, 5.12, 27.74], [-6.55, 3.76, 28.69], [-4.52, 3.71, 29.21], [-13.09, 7.56, 28.94], [-3.76, -0.09, 29.63], [-0.61, 3.72, 30.47], [-3.3, 3.23, 32.23], [-0.93, 7.39, 31.39], [-2.88, 0.79, 31.34], [-5.56, 1.9, 33.06], [-2.66, 5.28, 30.56], [-6.51, 3.36, 34.96], [-3.84, 7.47, 33.19], [-6.92, 2.12, 6.82], [-6.92, 5.45, 6.83], [-9.12, 1.74, 7.8], [-9.13, 5.8, 7.81], [-12.8, 3.78, 7.86], [-10.75, 3.77, 7.86], [-6.66, 0.01, 8.28], [-10.49, 7.56, 8.87], [-7.2, 3.78, 9.76], [-9.86, 3.78, 10.26], [-7.51, 7.55, 10.7], [-9.56, 7.56, 10.72], [-12.65, 2.18, 11.37], [-12.65, 5.37, 11.37], [-10.2, 1.68, 11.73], [-10.2, 5.88, 11.73], [-6.96, 2.1, 13.86], [-6.96, 5.45, 13.86], [-9.4, 1.69, 14.17], [-9.4, 5.87, 14.17], [-12.81, 3.78, 14.88], [-10.77, 3.78, 14.9], [-6.51, 0.0, 15.22], [-10.43, 0.0, 15.7], [-7.19, 3.78, 16.74], [-9.75, 3.78, 17.22], [-7.53, 0.0, 17.54], [-9.57, 0.0, 17.56], [-12.64, 2.09, 18.26], [-12.64, 5.47, 18.26], [-10.2, 1.68, 18.58], [-10.2, 5.88, 18.58], [-6.96, 2.1, 20.71], [-6.96, 5.45, 20.71], [-9.4, 1.69, 21.03], [-9.4, 5.87, 21.03], [-12.81, 3.78, 21.74], [-10.77, 3.78, 21.75], [-6.51, 0.0, 22.07], [-10.43, 0.0, 22.55], [-7.19, 3.78, 23.6], [-9.75, 3.78, 24.08], [-7.53, 0.0, 24.4], [-9.57, 0.0, 24.41], [-12.64, 2.09, 25.12], [-12.64, 5.47, 25.12], [-10.2, 1.68, 25.44], [-10.2, 5.88, 25.44], [-6.96, 2.1, 27.57], [-6.96, 5.45, 27.57], [-9.47, 1.61, 27.92], [-9.45, 6.04, 27.94], [-12.77, 3.78, 28.6], [-10.72, 3.84, 28.77], [-6.33, -0.03, 28.84], [-10.21, 0.08, 29.79], [-7.8, 3.76, 30.26], [-10.55, 4.29, 31.34], [-7.04, 8.11, 31.24], [-9.11, 0.42, 31.57], [-11.92, 1.66, 31.09], [-1.12, 5.05, 32.97], [-11.24, 2.8, 33.32], [-9.41, 6.16, 32.73], [-8.79, 1.37, 43.85], [-0.17, 1.35, 42.37], [-11.08, 5.09, 41.06], [-9.02, 1.25, 39.33], [-0.3, 1.33, 38.18], [-11.52, 5.17, 35.26], [-8.91, 1.32, 34.59], [-0.98, 1.58, 34.02], [-2.3, 5.15, 43.85], [-6.66, 5.13, 42.37], [-4.59, 1.32, 41.06], [-2.54, 5.03, 39.33], [-7.16, 4.96, 37.61], [-4.74, 1.22, 36.48], [-3.44, 4.94, 35.18], [-6.2, 5.33, 32.3]], "largest_force_eV_per_A": 0.042}, "notes_on_the_results": {"warnings": ["The joined cell has rearranged, moving an atom of S in Ag₃PS₄ by 4.2 Å and an atom of Ra in Ra by 1.3 Å, and another search could end elsewhere.", "The crystals have begun to react or mix, and the values include that. These atoms have lost at least half of their shortest bonds to their own crystal, and are bonded to the other: 1 Ag of Ag₃PS₄ (from S to Ra) and 2 S of Ag₃PS₄ (from P to Ra).", "In the joined cell, through much of the slab of Ra, some distances between neighbours have changed by about 0.5 Å beyond any strain, so it may no longer have the structure that is named.", "Relaxation hadn't settled in the joined cell (0.04 eV/Å)."]}, "run_times": ["structure search with the learned potential PET-MAD and D3 (144 atoms): 397 s on 16 vCPUs (AMD EPYC).", "r²SCAN+rVV10 potentials and edges of a bulk crystal in our DFT code (16 atoms): 18 s on 16 vCPUs (Intel Xeon).", "HSE06 band edges of a bulk crystal in our DFT code (16 atoms): 8 s on 16 vCPUs (AMD EPYC).", "r²SCAN+rVV10 relaxation of a slab in our DFT code, 4 runs (16 to 144 atoms): 212 to 4,442 s each on 16 vCPUs (AMD EPYC).", "r²SCAN+rVV10 single point of a slab in our DFT code (144 atoms): 715 s on 60 vCPUs (AMD EPYC).", "r²SCAN+rVV10 relaxation of a slab in our DFT code (128 atoms): 149 s on 16 vCPUs (AMD EPYC).", "r²SCAN+rVV10 single point of a slab in our DFT code (128 atoms): 248 s on 16 vCPUs (AMD EPYC).", "r²SCAN+rVV10 single point of a slab in our DFT code (16 atoms): 94 s on 16 vCPUs (AMD EPYC)."]}